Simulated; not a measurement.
{"series": "Adsorption of Si2Cl6 on the hydroxylated (100) faces of Si and Ge", "what_changes": "the share of Ge", "about": "These values are gathered from the members' own records, and the series may have further members that aren't given here. A pair of members is compared in the methods that have both. The methods disagree on it if two put it in opposite orders, each by more than any stated margin, and it's otherwise too close to tell if one is within that margin. Signs are counted likewise. A percentage is null where the mean size is within the margin. Agreement between methods doesn't show that they're right.", "quantities": [{"quantity": "adsorption energy, in eV", "methods_and_checks": ["Plane-wave PAW DFT, with one adsorbate in a periodic slab's cell. A learned potential proposed the poses, r²SCAN+rVV10 relaxed the best, and the other functionals took its lowest structure, which they relaxed again on metals and left as it was elsewhere, so another form may be lower in them. Each value is for the lowest structure found in which the adsorbate stays whole, counted from the clean slab and the free adsorbate, and is negative for binding. A member that reacted in every start, or in effect in its lowest structure, is missing. Reactions weren't searched for and no barrier was calculated, so a member with no remark on a lower product may be only metastable too. Members can also differ in their cell, as each one's coverage shows, and unlike surfaces in their slab's thickness and in how fully they're ended."], "members": [{"member": "Si(100)-(2×1), with one OH and one H on each dimer, and every OH on the same side of the row", "note": "0.8 per nm²; hydrogen-bonded; counted from a metastable form of the clean slab; its class is unchecked against measurements", "r²SCAN+rVV10": -0.62, "rev-vdW-DF2": -0.56, "RPBE-D3": -0.49, "HSE06-D3": -0.73, "ωB97M-V": -0.75}, {"member": "Si₀.₅Ge₀.₅(100), with OH on each dimer's Si and H on its Ge, on alternate sides of the row", "note": "0.8 per nm²; no bond to the surface; its class is unchecked against measurements", "r²SCAN+rVV10": -0.62, "rev-vdW-DF2": -0.54, "RPBE-D3": -0.53, "HSE06-D3": -0.76, "ωB97M-V": -0.75}, {"member": "Ge(100)-(2×1), with one OH and one H on each dimer, and every OH on the same side of the row", "note": "0.8 per nm²; Si bonded to the surface's O at 1.71 Å, hydrogen-bonded, with 1 Si–Cl bond much stretched; its class is unchecked against measurements; its own record has a doubt", "r²SCAN+rVV10": -0.82, "rev-vdW-DF2": -0.77, "RPBE-D3": -0.48, "HSE06-D3": -0.92, "ωB97M-V": -0.92}], "agreement": {"margin": 0.05, "all methods": {"on_each_member's_sign": {"agree": 3, "disagree": 0}, "on_each_pair's_order": {"agree": 0, "disagree": 0, "too_close_to_tell": 3}}, "rev-vdW-DF2 against r²SCAN+rVV10": {"on_each_member's_sign": {"agree": 3, "disagree": 0}, "on_each_pair's_order": {"agree": 2, "disagree": 0, "too_close_to_tell": 1}, "mean_difference": 0.0633, "mean_absolute_difference_as_percent_of_the_mean_size": 9.2, "mean_absolute_difference_in_changes_between_members_as_percent_of_their_mean_size": 15.0}, "RPBE-D3 against r²SCAN+rVV10": {"on_each_member's_sign": {"agree": 3, "disagree": 0}, "on_each_pair's_order": {"agree": 0, "disagree": 0, "too_close_to_tell": 3}, "mean_difference": 0.187, "mean_absolute_difference_as_percent_of_the_mean_size": 27.2, "mean_absolute_difference_in_changes_between_members_as_percent_of_their_mean_size": 125.0}, "HSE06-D3 against r²SCAN+rVV10": {"on_each_member's_sign": {"agree": 3, "disagree": 0}, "on_each_pair's_order": {"agree": 2, "disagree": 0, "too_close_to_tell": 1}, "mean_difference": -0.117, "mean_absolute_difference_as_percent_of_the_mean_size": 17.0, "mean_absolute_difference_in_changes_between_members_as_percent_of_their_mean_size": 20.0}, "ωB97M-V against r²SCAN+rVV10": {"on_each_member's_sign": {"agree": 3, "disagree": 0}, "on_each_pair's_order": {"agree": 2, "disagree": 0, "too_close_to_tell": 1}, "mean_difference": -0.12, "mean_absolute_difference_as_percent_of_the_mean_size": 17.5, "mean_absolute_difference_in_changes_between_members_as_percent_of_their_mean_size": 15.0}}}]}